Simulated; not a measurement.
{"material": "I4/mmm Ba₂ZnN₂(001) on P2₁/c As₂Se₃(010)", "family": "junctions of semiconductors and insulators", "design": {"substrate": "As2Se3", "film": "Ba2ZnN2", "fit": 1}, "method": "One abrupt interface between two stoichiometric slabs in vacuum, at 0 K, with the film strained to the substrate. Indices are on the axes of each space group's standard setting. Each crystal was relaxed beforehand in r²SCAN+rVV10 in VASP. The learned potential PET-MAD ranked its faces and endings, and with D3 chose the arrangement, and but for magnetic metals and some other magnets set the film's thinning and inner displacements and each slab's far face, which DFT holds as they are. r²SCAN+rVV10 in our DFT code (PAW, 480 eV, dipole correction) relaxed up to 6 Å on each side of the interface, and the same atoms of each slab alone, for up to three pairs of endings. The values are those of the pair with the highest work of separation less the cost of its two cuts, which is the potential's less what the bare slabs gain in DFT. Band edges are those of the unstrained bulk crystals in HSE06, plus any spin–orbit shift from r²SCAN in VASP, lined up by the atoms' potentials in each slab's middle, and followed to the interface along any field there.", "check_against_measurements": {"summary": "The valence offsets were compared with published measurements on 103 pairs, whatever face was measured, and the conduction offsets on 40, many of them derived from measured gaps. They were 0.91 and 0.93 eV off (root mean square). Half of the valence offsets were within 0.38 eV, but 19 missed by over 1 eV, and the worst by 3.9 eV. Sorted afterwards, those with a face that is said to be made neutral by a partly filled plane, or with a warning of a field, did no better than predicting no change, and those with a gap of over 6 eV were about 1.2 eV off. The work and the dipole are unchecked. About a fifth of the library was added after this comparison: most of its magnets, ordered alloys and semimetals, every crystal of over 24 atoms, and those with Pr, Nd or a noble gas.", "properties": {"valence offset": {"bar": "missed, with a mean error in a change of 0.92 eV, against a bar of 0.35 and 1.76 for predicting no change", "least_change_taken_as_resolved": "0.95 eV"}, "conduction offset": {"bar": "missed, with a mean error in a change of 0.70 eV, against a bar of 0.35 and 1.42 for predicting no change", "least_change_taken_as_resolved": "0.95 eV"}}}, "known_limit": "Our DFT code often warns that a k-mesh, which is shifted off Γ, lacks the crystal's symmetry. For 107 bulk crystals with that warning, the HSE06 gaps were within 0.1 eV of VASP's. Its effect on the slabs is untested.", "warnings": ["Nothing tests how far the two crystals would react in time, or whether this interface could be grown. Other faces, endings or oxygen contents can give very different values."], "caution": "Some of these results are doubtful; see the notes after them.", "substrate": {"formula": "As2Se3", "space_group": "P2_1/c", "lattice_lengths_A": [4.306, 9.982, 12.828], "face": "(010)", "cells_in_the_ending": 1, "outer_planes_before_relaxing": "Se₂, As₂Se at 1.0 Å, As₂Se at 2.2 Å, Se₂ at 3.0 Å", "on_the_relaxed_bare_face": "each element's outermost atom lies at a depth of 0.0 Å for Se and 0.8 Å for As", "hse06_gap_eV": 1.96, "r2scan_rvv10_gap_without_spin_orbit_coupling_eV": 1.47, "spin_orbit_coupling_included": true, "bare_ionisation_energy_eV": 5.66, "bare_electron_affinity_eV": 3.69}, "film": {"formula": "Ba2ZnN2", "space_group": "I4/mmm", "lattice_lengths_A": [4.146, 4.146, 12.914], "face": "(001)", "cells_in_the_ending": 1, "outer_planes_before_relaxing": "BaN, Zn at 2.0 Å", "on_the_relaxed_bare_face": "each element's outermost atom lies at a depth of 0.0 Å for Ba, 0.5 Å for N and 2.3 Å for Zn", "note": "The lattice lengths are the unstrained crystal's, and the bare levels the strained film's.", "hse06_gap_eV": 1.18, "r2scan_rvv10_gap_without_spin_orbit_coupling_eV": 0.67, "spin_orbit_coupling_included": true, "bare_ionisation_energy_eV": 2.17, "bare_electron_affinity_eV": 0.99}, "fit": "3 cells of Ba₂ZnN₂(001) on 1 of As₂Se₃(010), with [010] along [100], in 52.2 Å² and 110 atoms; the film is strained by +3.9% and −2.6% in the plane and −0.2% along its normal", "values": {"valence_offset_eV": 1.07, "conduction_offset_eV": 0.29, "work_of_separation_J_per_m2": 0.74, "shortest_distance_across_A": 3.28, "interface_dipole_eV": -2.41, "alignment": "staggered (type II), with the lower conduction edge in As₂Se₃ and the higher valence edge in Ba₂ZnN₂"}, "standard_errors": {}, "definitions": {"valence_offset_eV": "The film's valence edge less the substrate's.", "conduction_offset_eV": "The film's conduction edge less the substrate's.", "work_of_separation_J_per_m2": "The energy to part the interface into two relaxed slabs, with the film still strained.", "shortest_distance_across_A": "The shortest distance between an atom of the substrate and one of the film.", "interface_dipole_eV": "How far joining raises the film's levels against the substrate's, from where a common vacuum level puts them."}, "search": ["the learned potential PET-MAD, with D3's dispersion, relaxed 32 placings, and has a work of separation of 0.80 J/m² for this one", "As₂Se₃ ends, before relaxing and in one cell of its face, in Se₂, As₂Se at 1.0 Å, As₂Se at 2.2 Å, Se₂ at 3.0 Å", "Ba₂ZnN₂ ends, before relaxing and in one cell of its face, in BaN, Zn at 2.0 Å"], "other_endings": [], "bonding": "shortest distance across 3.28 Å (Ba–Se, the film's atom first); contacts within 1.17 times their covalent radii and 0.7 Å of both atoms' shortest: Ba–Se 11.5 per nm² at 3.28–3.73 Å, Ba–As 3.8 per nm² at 3.71–3.89 Å", "structure": {"cell_A": [[4.306, 0.0, 0.0], [-0.109, 12.122, 0.0], [0.0, 0.0, 64.0]], "symbols": "Se Se As As Se Se As As Se Se Se Se As As Se Se As As Se Se Se Se As As Se Se As As Se Se Se Se As As Se Se As As Se Se Se Se As As Se Se As As Se Se Ba N Zn N Ba Ba N Zn N Ba Ba N Zn N Ba Ba N Zn N Ba Ba N Zn N Ba Ba N Zn N Ba Ba N Zn N Ba Ba N Zn N Ba Ba N Zn N Ba Ba N Zn N Ba Ba N Zn N Ba Ba N Zn N Ba", "substrate_atoms": 50, "positions_from_the_learned_potential_A": [[2.31, 10.37, 7.47], [2.38, 4.96, 7.63], [3.85, 12.05, 8.32], [3.94, 3.3, 8.46], [0.33, 7.64, 8.52], [2.53, 1.57, 9.46], [1.75, 9.35, 9.55], [1.75, 6.02, 9.67], [0.17, 11.0, 10.38], [0.22, 4.33, 10.55], [4.12, 7.92, 12.45], [4.18, 1.18, 12.74], [2.62, 6.2, 13.3], [2.61, 2.86, 13.52], [1.81, 10.65, 13.57], [4.01, 4.59, 14.53], [0.4, 8.92, 14.57], [0.52, 0.13, 14.79], [1.97, 7.25, 15.35], [2.02, 1.86, 15.64], [2.17, 10.26, 17.45], [2.23, 4.88, 17.73], [3.68, 11.99, 18.29], [3.8, 3.2, 18.51], [0.18, 7.53, 18.56], [2.39, 1.47, 19.52], [1.59, 9.26, 19.56], [1.58, 5.93, 19.78], [0.02, 10.94, 20.35], [0.07, 4.2, 20.63], [4.12, 7.92, 22.44], [4.18, 1.18, 22.72], [2.62, 6.2, 23.28], [2.61, 2.86, 23.5], [1.81, 10.65, 23.55], [4.01, 4.59, 24.51], [0.4, 8.92, 24.56], [0.52, 0.13, 24.77], [1.97, 7.25, 25.34], [2.02, 1.86, 25.62], [2.47, 10.28, 27.55], [2.49, 4.99, 27.64], [3.94, 12.07, 28.27], [4.01, 3.27, 28.36], [0.38, 7.62, 28.73], [2.61, 1.57, 29.45], [1.83, 9.32, 29.68], [1.85, 5.96, 29.74], [0.34, 11.08, 30.38], [0.3, 4.25, 30.52], [0.98, 1.19, 56.53], [3.04, 11.29, 56.16], [3.04, 11.29, 54.35], [3.03, 11.3, 52.54], [0.9, 9.27, 52.4], [3.03, 11.29, 49.98], [0.9, 9.27, 49.8], [0.97, 1.19, 47.98], [0.97, 1.19, 46.15], [3.03, 11.29, 45.98], [0.97, 1.19, 43.54], [3.03, 11.29, 43.36], [3.03, 11.29, 41.53], [3.03, 11.29, 39.71], [0.9, 9.27, 39.53], [2.97, 11.29, 37.09], [1.02, 9.19, 37.02], [0.66, 1.21, 35.26], [0.27, 9.58, 33.53], [2.7, 11.24, 33.04], [0.91, 9.27, 56.53], [3.08, 7.25, 56.16], [3.07, 7.25, 54.35], [3.07, 7.26, 52.54], [0.93, 5.23, 52.4], [3.07, 7.25, 49.98], [0.94, 5.23, 49.8], [0.9, 9.27, 47.98], [0.9, 9.27, 46.15], [3.07, 7.25, 45.98], [0.9, 9.27, 43.54], [3.07, 7.25, 43.36], [3.07, 7.25, 41.53], [3.07, 7.25, 39.71], [0.94, 5.23, 39.53], [3.1, 7.26, 37.05], [0.91, 5.16, 36.98], [0.75, 9.33, 35.23], [1.72, 5.62, 33.5], [3.86, 7.06, 32.72], [0.95, 5.23, 56.53], [3.12, 3.21, 56.16], [3.11, 3.21, 54.35], [3.1, 3.22, 52.54], [0.97, 1.19, 52.4], [3.11, 3.21, 49.98], [0.97, 1.19, 49.8], [0.94, 5.23, 47.98], [0.94, 5.23, 46.15], [3.11, 3.21, 45.98], [0.94, 5.23, 43.54], [3.11, 3.21, 43.36], [3.11, 3.21, 41.53], [3.11, 3.21, 39.71], [0.97, 1.19, 39.53], [3.1, 3.23, 37.05], [1.08, 1.09, 37.03], [1.19, 5.33, 35.19], [0.04, 1.47, 33.61], [2.26, 2.96, 32.88]], "relaxed_positions_A": [[2.31, 10.37, 7.47], [2.38, 4.96, 7.63], [3.85, 12.05, 8.32], [3.94, 3.3, 8.46], [0.33, 7.64, 8.52], [2.53, 1.57, 9.46], [1.75, 9.35, 9.55], [1.75, 6.02, 9.67], [0.17, 11.0, 10.38], [0.22, 4.33, 10.55], [4.12, 7.92, 12.45], [4.18, 1.18, 12.74], [2.62, 6.2, 13.3], [2.61, 2.86, 13.52], [1.81, 10.65, 13.57], [4.01, 4.59, 14.53], [0.4, 8.92, 14.57], [0.52, 0.13, 14.79], [1.97, 7.25, 15.35], [2.02, 1.86, 15.64], [2.17, 10.26, 17.45], [2.23, 4.88, 17.73], [3.68, 11.99, 18.29], [3.8, 3.2, 18.51], [0.18, 7.53, 18.56], [2.39, 1.47, 19.52], [1.59, 9.26, 19.56], [1.58, 5.93, 19.78], [0.02, 10.94, 20.35], [0.07, 4.2, 20.63], [4.12, 7.92, 22.44], [4.18, 1.18, 22.72], [2.62, 6.2, 23.28], [2.61, 2.86, 23.5], [1.81, 10.65, 23.55], [4.01, 4.59, 24.51], [0.4, 8.92, 24.56], [0.52, 0.13, 24.77], [1.97, 7.25, 25.34], [2.02, 1.86, 25.62], [2.44, 10.34, 27.5], [2.44, 4.93, 27.68], [3.93, 12.04, 28.21], [4.01, 3.25, 28.4], [0.38, 7.61, 28.73], [2.62, 1.53, 29.45], [1.83, 9.29, 29.74], [1.83, 5.95, 29.78], [0.34, 11.01, 30.41], [0.27, 4.26, 30.58], [0.97, 1.17, 56.56], [3.03, 11.27, 56.19], [3.03, 11.27, 54.39], [3.02, 11.28, 52.57], [0.89, 9.25, 52.43], [3.03, 11.27, 50.01], [0.89, 9.25, 49.83], [0.96, 1.17, 48.01], [0.96, 1.17, 46.18], [3.03, 11.27, 46.01], [0.96, 1.17, 43.57], [3.02, 11.27, 43.39], [3.02, 11.27, 41.56], [3.02, 11.27, 39.74], [0.89, 9.25, 39.56], [2.97, 11.27, 37.11], [1.0, 9.16, 37.03], [0.68, 1.18, 35.27], [0.28, 9.56, 33.53], [2.71, 11.23, 33.04], [0.9, 9.25, 56.56], [3.07, 7.23, 56.19], [3.06, 7.23, 54.39], [3.06, 7.23, 52.57], [0.93, 5.21, 52.43], [3.06, 7.23, 50.01], [0.93, 5.21, 49.83], [0.89, 9.25, 48.01], [0.89, 9.25, 46.18], [3.06, 7.23, 46.01], [0.89, 9.25, 43.57], [3.06, 7.23, 43.39], [3.06, 7.23, 41.56], [3.06, 7.23, 39.74], [0.93, 5.21, 39.56], [3.08, 7.24, 37.05], [0.91, 5.14, 36.97], [0.77, 9.29, 35.23], [1.67, 5.61, 33.46], [3.82, 7.07, 32.69], [0.94, 5.21, 56.56], [3.11, 3.19, 56.19], [3.1, 3.19, 54.39], [3.1, 3.19, 52.57], [0.96, 1.17, 52.43], [3.1, 3.19, 50.01], [0.96, 1.17, 49.83], [0.93, 5.21, 48.01], [0.93, 5.21, 46.18], [3.1, 3.19, 46.01], [0.93, 5.21, 43.57], [3.1, 3.19, 43.39], [3.1, 3.19, 41.56], [3.1, 3.19, 39.74], [0.96, 1.17, 39.56], [3.09, 3.21, 37.05], [1.06, 1.08, 37.04], [1.14, 5.31, 35.17], [0.08, 1.45, 33.6], [2.27, 2.94, 32.88]], "largest_force_eV_per_A": 0.061}, "notes_on_the_results": {"warnings": ["Alone, the slab of Ba₂ZnN₂ has states deep in its gap, as a face that isn't fully reconstructed does. Its bare levels, the dipole and the work may therefore be far from a real surface's, and so may the line-up where the crystals hardly bond.", "The joined cell has next to no gap in r²SCAN, so the offsets depend on how the states there are filled."]}, "run_times": ["structure search with the learned potential PET-MAD and D3 (110 atoms): 217 s on 16 vCPUs (AMD EPYC).", "r²SCAN+rVV10 potentials and edges of a bulk crystal in our DFT code, 2 runs (5 to 20 atoms): 5 to 7 s each on 16 vCPUs (AMD EPYC).", "HSE06 band edges of a bulk crystal in our DFT code, 2 runs (5 to 20 atoms): 9 to 35 s each on 16 vCPUs (AMD EPYC, Intel Xeon).", "r²SCAN+rVV10 relaxation of a slab in our DFT code, 2 runs (60 to 110 atoms): 764 to 3,869 s each on 16 vCPUs (Intel Xeon).", "r²SCAN+rVV10 single point of a slab in our DFT code, 2 runs (60 to 110 atoms): 504 to 2,068 s each on 16 vCPUs (Intel Xeon).", "r²SCAN+rVV10 relaxation of a slab in our DFT code (50 atoms): 70 s on 16 vCPUs (AMD EPYC).", "r²SCAN+rVV10 single point of a slab in our DFT code (50 atoms): 49 s on 16 vCPUs (AMD EPYC)."]}